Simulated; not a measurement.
{"reaction": "NbCl5 + GeH3 → NbCl4 + GeH3Cl", "what": "Abstraction in the gas: GeH3 takes Cl from Nb.", "about": "One reaction of two uncharged molecules in the gas. The first is a precursor for atomic layer or chemical vapour deposition, a fragment of one or the product of its earlier exchanges, and the other a co-reactant, etchant, by-product or radical that it may meet. Such reactions run where doses overlap, and are only analogues of those on a surface. The reaction was listed by rule, so the same pair may react faster in another way, and its molecules may never have been made. Each is taken as a monomer, though some, such as BH3 and many of Al's, dimerise. Formulas show which atoms are joined, and no multiple bonds.", "method": {"program": "PySCF 2.15.1, in Gaussian basis sets with density fitting. Elements beyond Kr have scalar-relativistic core potentials, and lighter ones no relativity.", "search": "The learned potential OrbMol-v2 searched each molecule's shapes, conformers and spins. It sought the path from random guesses with the bonds half made, and by drawing the free molecules together, and followed each saddle down on both sides. Isomers of one complex are taken to interconvert freely.", "structures": "The lowest few forms of each molecule and the lowest path's saddles were relaxed in ωB97X-D3(BJ), in def2-TZVP with def2-SVP on C and H. So were that path's intermediates, and the reactants' complex and the deepest one where the potential binds them by over 34 kJ/mol, in one whole spin. That functional also gave the harmonic vibrations (by finite differences), the dipoles, the Mayer bond orders and the Hirshfeld charges, whose free atoms are spherical, spin-restricted Hartree–Fock ones.", "energies": "Single points on those structures in def2-TZVPD, with no counterpoise correction. ωB97M-V is the main method, and each molecule has the spin that is lowest in it. Open shells are unrestricted, and so is a singlet saddle, pair's complex or molecule with a partly filled d shell, where ωB97X-D3(BJ) finds that lower. Those states were tested for stability only in that functional, from which the others start. The d⁰ molecules of Cr, Ru and Os were tested too, unless a doubt says otherwise, but are taken as open shells only where all four functionals prefer that by 8 kJ/mol or more, since exact exchange favours it. Other singlet molecules are restricted and untested. r²SCAN has no exact exchange, and usually puts barriers too low. Spin–orbit coupling is left out, but for the levels of free O, OH and halogen atoms, which are from separate first-order PBE0 runs in our DFT code.", "CCSD(T)": "On restricted Hartree–Fock orbitals with a frozen core, in def2-TZVPP, plus MP2's change on going to def2-QZVPP. It isn't extrapolated to a complete basis. Transition metals' outer s and p shells, and the d shells of Ga to Br and In to I, are correlated in these valence bases with no counterpoise correction, which overbinds their saddles and complexes (by up to 26 kJ/mol, or 39%, in a few tests in MP2).", "thermal_terms": "Ideal gases at 1 bar, of rigid rotors with unscaled harmonic vibrations, each in one conformer. The entropy of modes under about 100 cm⁻¹ is damped by Grimme's formula. All the methods share these terms."}, "known_errors": ["Against measurements on small molecules, ωB97M-V missed three of our five marks. Its reaction enthalpies are off by 7 kJ/mol on average (8%) in 27 cases with no transition metal, which passed, and by 20 (24%) in 14 with one, which missed. Its 16 rates of abstraction are off threefold on average, which passed. Its 12 other rates are off twentyfold, and their changes between like cases by 106%, which missed. The worst are its only two of transition metals: Ti(NMe2)4 with NH3 is ten million times too slow, for no known reason, and Fe(CO)4 with H2, which changes spin, 20,000 times too fast. Its 20 activation energies are off by 7 kJ/mol (42%), which missed. In that order CCSD(T), which lacks that Ti case, is off by 6%, 16%, elevenfold, eightfold and 21%. Four more cases have no calculated rate. Nearly all the rates are of silanes and germanes, and none is of Mo, W, Ru, Rh or Ir, nor of an exchange between centres, a silylation, an addition to an oxo or a transfer of O.", "In 47 random cases with a rate, most of them small, a separate search from other random starts gave one over ten times higher in 1 (2%), by 300,000 times, and over ten times lower in 2.", "DFT refines only the potential's lowest saddle for a stage, unless that fails. "], "molecules": {"NbCl5": {"spin": "singlet", "reacting_bonds": ["Nb–Cl 2.30 Å, order 1.13"], "charges_e": ["Nb +0.74"], "dipole_D": 0.02, "symmetry_number": 6}, "GeH3": {"spin": "doublet", "dipole_D": 0.02, "symmetry_number": 3}, "NbCl4": {"spin": "doublet", "charges_e": ["Nb +0.67"], "dipole_D": 0.01, "symmetry_number": 4}, "GeH3Cl": {"spin": "singlet", "reacting_bonds": ["Ge–Cl 2.15 Å, order 1.01"], "charges_e": ["Ge +0.33"], "dipole_D": 2.04, "symmetry_number": 3}}, "reaction_enthalpy_at_298_K_kJ_mol": {"ωB97M-V": -144.3, "PW6B95-D3(BJ)": -127.2, "PBE0-D3(BJ)": -123.8, "r²SCAN-D4": -95.1, "CCSD(T)": -127.6, "range": "49.2 kJ/mol, 40% of their mean size", "signs": "agree"}, "of_which_zero_point_kJ_mol": 7.1, "reaction_entropy_at_298_K_J_mol_K": 19.6, "ωB97M-V_reaction_free_energy_at_1_bar_kJ_mol": {"100 °C": -151.4, "200 °C": -152.9, "300 °C": -154.3, "400 °C": -155.6}, "paths": [{"whole_spin": "doublet", "tries": 80, "path": "The lowest found, which DFT didn't confirm whole, so it has no rate. A lower one may exist.", "stages": [{"no_saddle_in_DFT": "On the potential the free reactants can fall together into the products' complex with no barrier. ωB97X-D3(BJ) single points at 16 places on that approach, from +2 to -194 kJ/mol over those molecules in their lowest spins, rise by 13 kJ/mol, so there may be a barrier of up to about that, but a search from their top found no saddle of this reaction."}], "lowest_complexes_found": [{"what": "the products' complex", "enthalpy_over_the_free_reactants_at_298_K_kJ_mol": {"ωB97M-V": -174.3, "PW6B95-D3(BJ)": -156.1, "PBE0-D3(BJ)": -150.1, "r²SCAN-D4": -117.7, "range": "56.6 kJ/mol, 38% of their mean size", "signs": "agree"}, "entropy_at_298_K_J_mol_K": -126.8, "parting": ["Nb–Cl 2.73 Å, order 0.35"], "forming": ["Ge–Cl 2.20 Å, order 0.82"], "charge_on_the_first_reactants_atoms_e": -0.25, "spin_on_them": 0.99}]}], "run_times": ["search over shapes, conformers and spins, with the learned potential OrbMol-v2, 4 runs (4 to 6 atoms): 11 to 19 s each on 4 vCPUs (AMD EPYC, Intel Xeon).", "ωB97X-D3(BJ) relaxations and vibrations, and single points in four functionals, in PySCF (6 atoms): 462 s on 8 vCPUs (AMD EPYC).", "ωB97X-D3(BJ) relaxations and vibrations, and single points in four functionals, in PySCF, 2 runs (4 to 5 atoms): 32 to 82 s each on 4 vCPUs (AMD EPYC).", "ωB97X-D3(BJ) relaxations and vibrations, and single points in four functionals, in PySCF (5 atoms): 750 s on 16 vCPUs (AMD EPYC).", "search for a reaction's path, with the learned potential OrbMol-v2 (10 atoms): 207 s on 16 vCPUs (AMD EPYC).", "ωB97X-D3(BJ) single points along a path, and a saddle search from its top, in PySCF (10 atoms): 10,216 s on 8 vCPUs (AMD EPYC).", "ωB97X-D3(BJ) relaxation of a complex, its vibrations, and single points in four functionals, in PySCF, 2 runs (10 atoms): 3,559 to 4,269 s each on 8 vCPUs (AMD EPYC).", "CCSD(T) in a triple-zeta basis, and MP2 in that and a quadruple-zeta one, in PySCF, 2 runs (5 to 6 atoms): 583 to 1,445 s each on 16 vCPUs (AMD EPYC).", "CCSD(T) in a triple-zeta basis, and MP2 in that and a quadruple-zeta one, in PySCF, 2 runs (4 to 5 atoms): 41 to 65 s each on 4 vCPUs (AMD EPYC)."]}